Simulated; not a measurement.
{"formula": "Cm(OH)2Br", "space_group": "P2_1/m", "property": "orbital make-up of the electronic states", "method": {"name": "r²SCAN, with Löwdin's projections of the states", "program": "our DFT code", "known_error": "In our tests on 61 crystals, our DFT code and VASP agreed within 0.05 eV on a centre and 1 point on a share nine times in ten, but another choice of orbitals often changes a share by 10 to 60% of itself, and typically moves a centre by 0.1 eV, or by 0.3 for an early metal's d and 0.7 for a metal's p."}, "notes": ["Our DFT code projects the states on free atoms' orbitals, made orthogonal by Löwdin's method, and our own script averages over energy, so counts and shares are approximate.", "A shell's centre is the mean energy of the middle 80% of its filled states, over all its element's atoms, and its marks are the means around their 10% and 90% points. Its count includes its share of the bonds, so a formally empty shell has one too.", "What a shell has below the lowest energy that is counted, as in the 2s bands of N, O and F, is left out, so its count can be short.", "Energies are from the valence-band top, and states are counted down to −12 eV. A shell may have gaps between its marks, so its centre is a mean and needn't be a level. Weight in a distant band can pull a mark far out, and the centre too.", "In reality the 5f states of Cm are much changed by spin–orbit coupling and by correlation, which are left out, so their figures are only a rough guide.", "The shares of the highest filled and the lowest empty state are means over any states that are degenerate with them. Those within 0.3 eV can differ, since a flatter band nearby can outweigh that state.", "The rest of the states lies in shells that aren't named, such as most elements' outer s, or in no orbital, as between the atoms. Most metals' empty p shells aren't projected on, so their neighbours' counts and shares take in part of that weight.", "The d shell of Cm is wide enough to take in part of the neighbours' states, so its weight in the filled states can be too high.", "These states are calculated without spin–orbit coupling, which would split Br 4p.", "The remaining notes are on the crystal's structure and ground state.", "Nearly all the compounds of Cm from which the hull is built are copies of like elements' compounds, so a missing competing phase is likelier than usual.", "The gap in r²SCAN is typically 20 to 30% too narrow, by our tests.", "With spin–orbit coupling a gap in r²SCAN is usually too narrow, so it needn't be nearer the real one than the gap without.", "r²SCAN can choose the wrong magnetic order, or give one to a crystal that really has none."], "structure": {"cell": {"a": 6.273, "b": 3.889, "c": 7.059, "beta": 111.71}, "sites": [["Cm", "2e", 0.195, 0.25, 0.3761], ["O", "2e", 0.0681, 0.25, 0.6573], ["O", "2e", 0.6038, 0.25, 0.4242], ["H", "2e", 0.1861, 0.25, 0.7925], ["H", "2e", 0.6137, 0.25, 0.2908], ["Br", "2e", 0.7342, 0.25, 0.9398]], "relaxed_in": "r²SCAN", "starting_structure": "a guess, made by putting other elements into another crystal's structure, with its cell estimated from like compounds, by learned potentials and a fit to DFT's volumes"}, "values": {"filled_shells": {"Cm 6d": {"electrons_per_atom": 1.2, "centre_eV": -3.01, "lower_mark_eV": -6.0, "upper_mark_eV": -1.0}, "Cm 5f": {"electrons_per_atom": 7.1, "centre_eV": -1.0, "lower_mark_eV": -2.1, "upper_mark_eV": -0.5}, "O 2p": {"electrons_per_atom": 4.9, "centre_eV": -3.27, "lower_mark_eV": -6.1, "upper_mark_eV": -1.0}, "H 1s": {"electrons_per_atom": 0.3, "centre_eV": -5.91, "lower_mark_eV": -6.4, "upper_mark_eV": -4.2}, "Br 4p": {"electrons_per_atom": 5.4, "centre_eV": -1.44, "lower_mark_eV": -2.8, "upper_mark_eV": -0.3}}, "shares_within_0.3_eV_of_the_valence_band_top_percent": {"Br 4p": 52, "Cm 5f": 28, "O 2p": 18, "Cm 6d": 2, "the rest": 1}, "shares_within_0.3_eV_of_the_conduction_band_bottom_percent": {"Cm 5f": 96, "Cm 6d": 2, "O 2p": 1, "the rest": 1}, "shares_of_the_highest_filled_state_percent": {"Br 4p": 83, "O 2p": 10, "Cm 5f": 6, "Cm 6d": 1, "the rest": 1}, "shares_of_the_lowest_empty_state_percent": {"Cm 5f": 92, "Cm 6d": 3, "H 1s": 1, "the rest": 3}}, "ground_state": {"method": "r²SCAN", "program": "our DFT code", "energy_above_hull_meV_per_atom": 0, "magnetic_order": "antiferromagnetic"}, "run_times": {"this_property": ["Our DFT code, r²SCAN single point with density of states (24 atoms, 80 k-points, 810-point k-mesh for the density of states, spin-polarised): 2.3 min on 16 vCPUs (Intel Xeon)."]}}